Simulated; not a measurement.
{"property": "nucleation of a metal on a surface: a small cluster, flat against heaped", "metal": "Ni", "atoms": 2, "substrate": "monolayer WSe₂", "series": ["Ni clusters on monolayer WSe₂, by the number of atoms", "Clusters of 2 atoms on monolayer WSe₂, by the metal", "Clusters of 2 Ni atoms, by the substrate"], "slab": "It's one free-standing layer. Its cell has 48 atoms.", "method": "Plane-wave PAW DFT, with a dipole correction, a 2×2 k-mesh and 0.03 eV of Gaussian smearing, from which the energies are extrapolated to none. r²SCAN+rVV10 (cutoff 510 eV) chose the structures. PBEsol (420 eV) and rev-vdW-DF2 (420 eV) relaxed those again wherever they give a value, with no wider search. Each of these has its own lattice constant. HSE06+D3(BJ) (420 eV) gives single points on r²SCAN+rVV10's structures. In the DFT code each final energy had a search for lower electronic states with collinear spins, which doesn't try every magnetic order. There is no spin–orbit, zero-point or thermal term, and no vibrations were calculated. The free atom is in each method's lowest state, which needn't be the real atom's.", "search": "The learned potentials PET-MAD-S v1.6.0 and PET-OMat-S v1.0.0 (with D3) and a third one relaxed 350 random, grown and altered starts, and any that split or came within 4.3 Å of its periodic image was dropped. r²SCAN+rVV10 at 450 eV on a 1×1 k-mesh shifted off Γ began to relax 16 of their low structures, and went on with 4, of which 3 had the full settings. A potential also chose some of the relaxations' steps, but every structure here ends on DFT's own forces (at most 0.06 eV/Å, or 0.08 in the other relaxed methods).", "definitions": "A cluster is heaped if an atom sits on top of others, or stands over 1.2 Å above one and clearly further from the slab, so an upright one counts. Any other is called flat, and can be tilted, puckered or even three-dimensional. Either may be a saddle. One under which a bond of the slab has parted counts apart, as reacted. Reactions, alloying and defects weren't searched for. But for their difference, the energies are of the lower of flat and heaped, and a positive binding is a gain.", "known_errors": "This method missed our own marks against measurements. In r²SCAN+rVV10, dimers' binding on metals had a median error of 47% (0.09 eV; always guessing the measured median gives 34%), too strong in 6 of 14, with the right sign in 10 of 11 changes over 0.1 eV. Lone atoms' binding, nearly all on metals, had a median error of 26% (0.53 eV; always guessing the measured median gives 15%), too strong in 21 of 26, with the right sign in 48 of 62 changes over 0.1 eV. Whether the flat cluster of six is the lower gave the observed wetting in 50 of 59 pairs, and wrongly said 'wets' in 9 and 'does not wet' in 0, while guessing that metals alone are wetted gets 50. No nitride, silica or passivated face was among these. A search of twice the effort from another seed, on 25 random pairs of this sort, ended over 0.1 eV lower for 8 of 129 structures and as much higher for 1 (by at most 1.2 eV, or 11% of that one's binding against free atoms). It found 6 forms that the first hadn't, and missed 3. With a denser mesh (and a metal one layer thicker) or a wider sheet, the binding per atom of 12 clusters of four against free atoms moved by at most 0.09 eV (2%). Heaped less flat moved by at most 0.11 eV (10% of its mean size), but for one case whose new search missed the lowest heap, by 2.0 eV.", "doubts": ["Some of these results are doubtful; see the notes after them."], "note": "Its flat form's atoms differ in height by 1.5 Å, so that form isn't a level layer.", "energies_eV": {"heaped less flat, for the whole cluster (positive if flat is lower)": {"r²SCAN+rVV10": 0.81, "PBEsol": 1.42, "rev-vdW-DF2": 1.01, "HSE06+D3(BJ)": 0.2}, "binding per atom, against lone adatoms": {"r²SCAN+rVV10": 0.04, "PBEsol": -0.03, "rev-vdW-DF2": 0.0, "HSE06+D3(BJ)": -0.11}, "binding of the last atom, against a lone adatom": {"r²SCAN+rVV10": 0.08, "PBEsol": -0.07, "rev-vdW-DF2": 0.01, "HSE06+D3(BJ)": -0.22}, "energy per atom over the bulk metal": {"r²SCAN+rVV10": 2.22, "PBEsol": 2.1, "rev-vdW-DF2": 2.08}, "binding per atom, against free atoms": {"r²SCAN+rVV10": 2.63, "PBEsol": 3.35, "rev-vdW-DF2": 2.79, "HSE06+D3(BJ)": 1.81}}, "agreement_on_the_sign": {"heaped less flat, for the whole cluster (positive if flat is lower)": "all 4 methods agree", "binding per atom, against lone adatoms": "too close to tell, as a value is within 0.04 eV of zero"}, "structures_in_r²SCAN+rVV10": {"surface_cell_ang": [[13.2, 0.0], [6.6, 11.43]], "flat": {"shape": "a line", "raised_atoms": 0, "distances_between_neighbours_ang": [2.41], "each_atom's_nearest_in_the_slab_ang": ["Se 2.28, Se 2.29, Se 2.29, W 2.30, W 2.35, W 2.35", "Se 2.21, Se 2.29, Se 2.29, W 2.50"], "heights_over_the_clean_slab's_highest_atom_but_H_ang": [-0.61, 0.88], "largest_move_of_a_slab_atom_but_H_ang": 0.4, "bader_charge_e": 0.02, "atoms'_Hirshfeld_moments_muB": [0.0, 0.0], "moment_of_the_cell_muB": 0.0, "highest_filled_and_lowest_empty_level_on_the_mesh_from_the_vacuum_eV": [-4.72, -3.61], "binding_within_the_cluster_lifted_off_and_frozen_eV": 1.84, "binding_of_that_frozen_cluster_to_the_slab_eV": 3.41, "distance_to_its_periodic_image_ang": 11.7, "atoms_from_its_middle_ang": ["Ni 0.82 -0.48 -0.74", "Ni -0.82 0.48 0.74"], "nearest_slab_atoms_ang": ["Se -2.61 1.50 -0.06", "Se 2.69 -1.56 -0.01", "Se 1.06 1.63 0.13", "Se -0.89 -1.73 0.13", "W -0.97 0.55 -1.75", "W 2.72 0.53 -1.71", "W 0.90 -2.62 -1.71", "Se 0.88 1.36 -3.32", "Se -0.74 -1.45 -3.33", "Se 2.51 -1.45 -3.35"]}, "heaped": {"shape": "a line", "raised_atoms": 1, "distances_between_neighbours_ang": [2.16], "each_atom's_nearest_in_the_slab_ang": ["Se 3.78", "Se 2.27, Se 2.27, Se 2.28"], "heights_over_the_clean_slab's_highest_atom_but_H_ang": [3.27, 1.11], "largest_move_of_a_slab_atom_but_H_ang": 0.13, "bader_charge_e": 0.12, "atoms'_Hirshfeld_moments_muB": [1.6, 0.4], "moment_of_the_cell_muB": 2.0, "highest_filled_and_lowest_empty_level_on_the_mesh_from_the_vacuum_eV": [-4.84, -4.01], "binding_within_the_cluster_lifted_off_and_frozen_eV": 2.09, "binding_of_that_frozen_cluster_to_the_slab_eV": 2.36, "distance_to_its_periodic_image_ang": 13.2, "atoms_from_its_middle_ang": ["Ni -0.01 -0.01 1.08", "Ni 0.01 0.01 -1.08"], "nearest_slab_atoms_ang": ["Se 0.02 -2.00 -2.13", "Se -1.73 1.02 -2.13", "Se 1.76 1.02 -2.13", "W 0.01 0.01 -3.78"]}}, "states_in_HSE06+D3(BJ)": {"flat": {"moment_of_the_cell_muB": 0.0, "highest_filled_and_lowest_empty_level_on_the_mesh_from_the_vacuum_eV": [-5.16, -3.4]}, "heaped": {"moment_of_the_cell_muB": 2.0, "highest_filled_and_lowest_empty_level_on_the_mesh_from_the_vacuum_eV": [-4.94, -3.38]}, "clean slab": {"band_edges_from_the_vacuum_on_a_3x3_mesh_through_Gamma_eV": [-5.48, -3.44]}, "D3's_part_of_heaped_less_flat_which_can_jump_with_coordination_eV": 0.29}, "lone_adatom": {"binding_against_the_free_atom_eV": {"r²SCAN+rVV10": 2.59, "PBEsol": 3.39, "rev-vdW-DF2": 2.79, "HSE06+D3(BJ)": 1.92}, "in_r²SCAN+rVV10": {"each_atom's_nearest_in_the_slab_ang": ["Se 2.21, Se 2.21, Se 2.21"], "heights_over_the_clean_slab's_highest_atom_but_H_ang": [0.94], "largest_move_of_a_slab_atom_but_H_ang": 0.13, "bader_charge_e": 0.22, "atoms'_Hirshfeld_moments_muB": [0.0], "moment_of_the_cell_muB": 0.0, "highest_filled_and_lowest_empty_level_on_the_mesh_from_the_vacuum_eV": [-5.07, -3.35]}}, "free_atom's_unpaired_electrons": {"r²SCAN+rVV10": 2.0, "PBEsol": 2.0, "rev-vdW-DF2": 2.0, "HSE06+D3(BJ)": 2.0}, "bulk_metal_cohesive_energy_eV": {"r²SCAN+rVV10": 4.85, "PBEsol": 5.46, "rev-vdW-DF2": 4.88}, "clean_slab_in_r²SCAN+rVV10": {"band_edges_from_the_vacuum_on_a_3x3_mesh_through_Gamma_eV": [-5.35, -3.64]}, "notes_on_the_results": {"doubts": ["An atom of the flat cluster lies 0.6 Å below the slab's highest atom but H, and so in the surface or a hollow of it.", "The program questioned the state or energy of the free atom in rev-vdW-DF2 (unfinished_search)."]}, "run_times": ["relaxations with a learned potential, and not DFT, 6 runs (49 to 50 atoms): 1 to 15 s each on one shared H100.", "search for a cluster's structures on the learned potential PET-MAD-S v1.6.0, 2 runs (49 to 50 atoms): 57 to 147 s each on 8 vCPUs (Intel Xeon).", "search for a cluster's structures on the learned potential PET-OMat-S v1.0.0, 2 runs (49 to 50 atoms): 51 to 229 s each on 8 vCPUs (AMD EPYC, Intel Xeon).", "r²SCAN+rVV10 points of a first look at a cluster, in the DFT code, 13 runs (49 to 50 atoms): 136 to 716 s each on 8 vCPUs (AMD EPYC).", "r²SCAN+rVV10 points of a first look at a cluster (first steps chosen on PET-MAD-S v1.6.0, corrected to them), in the DFT code, 6 runs (49 to 50 atoms): 156 to 254 s each on 8 vCPUs (AMD EPYC, Intel Xeon).", "r²SCAN+rVV10 points of a first look at a cluster (first steps chosen on PET-OMat-S v1.0.0, corrected to them), in the DFT code, 5 runs (49 to 50 atoms): 137 to 272 s each on 8 vCPUs (AMD EPYC, Intel Xeon).", "r²SCAN+rVV10 points that relax a cluster (first steps chosen on PET-MAD-S v1.6.0, corrected to them), in the DFT code, 2 runs (49 to 50 atoms): 44 to 79 s each on 8 vCPUs (AMD EPYC).", "r²SCAN+rVV10 points that relax a cluster, in the DFT code, 3 runs (49 to 50 atoms): 74 to 123 s each on 8 vCPUs (AMD EPYC).", "r²SCAN+rVV10 points that relax a cluster (first steps chosen on PET-OMat-S v1.0.0, corrected to them), in the DFT code (50 atoms): 176 s on 8 vCPUs (AMD EPYC).", "r²SCAN+rVV10 points that relax a cluster, with the search for lower states (first steps chosen on PET-MAD-S v1.6.0, corrected to them), in the DFT code (50 atoms): 481 s on 16 vCPUs (AMD EPYC).", "r²SCAN+rVV10 points that relax a cluster, with the search for lower states, in the DFT code, 2 runs (49 to 50 atoms): 303 to 450 s each on 16 vCPUs (AMD EPYC).", "r²SCAN+rVV10 points that relax a cluster, with the search for lower states (first steps chosen on PET-OMat-S v1.0.0, corrected to them), in the DFT code (50 atoms): 744 s on 16 vCPUs (AMD EPYC).", "PBEsol points that relax a cluster, with the search for lower states (first steps chosen on PET-MAD-S v1.6.0, corrected to them), in the DFT code (50 atoms): 189 s on 16 vCPUs (AMD EPYC).", "rev-vdW-DF2 points that relax a cluster, with the search for lower states (first steps chosen on PET-MAD-S v1.6.0, corrected to them), in the DFT code (50 atoms): 188 s on 16 vCPUs (AMD EPYC).", "HSE06+D3(BJ) single point of a cluster on its slab, with the search for lower states, in the DFT code, 2 runs (50 atoms): 67 to 177 s each on one H100.", "r²SCAN+rVV10 single points of a cluster lifted off its slab, with the search for lower states, in the DFT code, 2 runs (2 atoms): 251 to 318 s each on 8 vCPUs (AMD EPYC).", "PBEsol points that relax a cluster, with the search for lower states (first steps chosen on PET-OMat-S v1.0.0, corrected to them), in the DFT code (50 atoms): 265 s on 16 vCPUs (AMD EPYC).", "rev-vdW-DF2 points that relax a cluster, with the search for lower states (first steps chosen on PET-OMat-S v1.0.0, corrected to them), in the DFT code (50 atoms): 261 s on 16 vCPUs (AMD EPYC).", "r²SCAN+rVV10 scan of a sheet's lattice constant in the DFT code (3 atoms): 15 s on 8 vCPUs (AMD EPYC).", "r²SCAN+rVV10 relaxation of a clean slab (48 atoms): 223 s on 16 vCPUs (AMD EPYC).", "test of whether clusters break a slab's bonds, on the learned potential PET-MAD-S v1.6.0 (52 atoms): 65 s on 4 vCPUs (AMD EPYC).", "test of whether clusters break a slab's bonds, on the learned potential PET-OMat-S v1.0.0 (52 atoms): 96 s on 4 vCPUs (AMD EPYC).", "drawing of a cluster's random starts, 14 runs (49 to 54 atoms): 1 to 2 s each on 4 vCPUs (AMD EPYC).", "PBEsol scan of a sheet's lattice constant in the DFT code (3 atoms): 18 s on 8 vCPUs (AMD EPYC).", "PBEsol relaxation of a clean slab, 2 runs (48 atoms): 10 to 51 s each on 16 vCPUs (AMD EPYC).", "PBEsol points that relax a cluster, with the search for lower states, in the DFT code (49 atoms): 85 s on 16 vCPUs (AMD EPYC).", "rev-vdW-DF2 scan of a sheet's lattice constant in the DFT code (3 atoms): 22 s on 8 vCPUs (AMD EPYC).", "rev-vdW-DF2 relaxation of a clean slab, 2 runs (48 atoms): 14 to 85 s each on 16 vCPUs (AMD EPYC).", "rev-vdW-DF2 points that relax a cluster, with the search for lower states, in the DFT code (49 atoms): 112 s on 16 vCPUs (AMD EPYC).", "HSE06+D3(BJ) single point of a cluster on its slab, with the search for lower states, in the DFT code (49 atoms): 51 s on one H200.", "r²SCAN+rVV10 single point of a clean slab, with the search for lower states, in the DFT code (48 atoms): 231 s on 16 vCPUs (AMD EPYC).", "r²SCAN+rVV10 states of a free atom in the DFT code (1 atoms): 150 s on 8 vCPUs (AMD EPYC).", "r²SCAN+rVV10 relaxation of a bulk metal in the DFT code (1 atoms): 9 s on 8 vCPUs (AMD EPYC).", "r²SCAN+rVV10 single point of a clean slab, for its band edges, in the DFT code (48 atoms): 7 s on one H200.", "PBEsol single point of a clean slab, with the search for lower states, in the DFT code (48 atoms): 54 s on 16 vCPUs (AMD EPYC).", "PBEsol states of a free atom in the DFT code (1 atoms): 58 s on 8 vCPUs (AMD EPYC).", "PBEsol relaxation of a bulk metal in the DFT code (1 atoms): 9 s on 8 vCPUs (AMD EPYC).", "rev-vdW-DF2 single point of a clean slab, with the search for lower states, in the DFT code (48 atoms): 63 s on 16 vCPUs (AMD EPYC).", "rev-vdW-DF2 states of a free atom in the DFT code (1 atoms): 288 s on 8 vCPUs (AMD EPYC).", "rev-vdW-DF2 relaxation of a bulk metal in the DFT code (1 atoms): 9 s on 8 vCPUs (AMD EPYC).", "HSE06+D3(BJ) single point of a clean slab, with the search for lower states, in the DFT code (48 atoms): 40 s on one H200.", "HSE06+D3(BJ) states of a free atom in the DFT code (1 atoms): 130 s on 8 vCPUs (AMD EPYC).", "HSE06+D3(BJ) single point of a clean slab, for its band edges, in the DFT code (48 atoms): 12 s on one H200."]}